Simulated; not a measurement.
{"formula": "CsAuCmTe3", "space_group": "Cmcm", "property": "magnetic ground state among collinear orders", "method": {"name": "r²SCAN+rVV10", "program": "dft", "known_error": "On compounds of Ce, Yb and the actinides in our tests, it told rightly whether a magnet has a net moment or is an antiferromagnet in 29 of 41, and gave moments to 30 of 43 that have no magnetic order."}, "notes": ["The moments are spins alone, and a site's is that within a sphere whose radius is about 0.4 of its atom's shortest bond.", "A label such as Te1 counts that element's sites, in the structure's order.", "The values with spin–orbit coupling rest on a further run, with no atom moved and the spins started along c. All the others leave it out.", "Nearly all the compounds of Cm from which the hull is built are copies of like elements' compounds, so a missing competing phase is likelier than usual."], "caution": "Some of these results are doubtful; see the notes after them.", "structure": {"cell": {"a": 4.289, "b": 17.337, "c": 11.395}, "sites": [["Cs", "4c", 0, 0.2507, 0.25], ["Au", "4c", 0, 0.5358, 0.25], ["Cm", "4a", 0, 0, 0], ["Te", "4c", 0, 0.9329, 0.25], ["Te", "8f", 0, 0.3743, 0.552]], "relaxed_in": "r²SCAN+rVV10", "starting_structure": "a guess, made by putting other elements into another crystal's structure, with its cell estimated from like compounds, by learned potentials and a fit to DFT's volumes"}, "values": {"magnetic_order": "antiferromagnetic", "kind_of_order_is_decided_in_this_method": true, "net_moment_μB_per_formula_unit": 0.0, "site_moments_μB": {"Cm": [6.79, -6.79], "Te1": [0.1, -0.1]}, "with_spin_orbit": {"sizes_of_spin_moments_μB": {"Cm": 6.62}}, "without_it_on_the_same_k_points": {"sizes_of_spin_moments_μB": {"Cm": 6.78}}, "list_of_orders": [{"order": "parallel spins", "energy_meV_per_magnetic_atom": 0}, {"order": "the ground state's order (spins opposed in all of the Cm–Cm pairs at 4.31 Å, none at 5.72 Å and half at 8.87 Å)", "energy_meV_per_magnetic_atom": 3.6}, {"order": "spins opposed in none of the Cm–Cm pairs at 4.31 Å, none at 5.72 Å and all at 8.87 Å", "energy_meV_per_magnetic_atom": 5.6}, {"order": "spins opposed in none of the Cm–Cm pairs at 4.31 Å, half at 5.72 Å and none at 8.87 Å", "energy_meV_per_magnetic_atom": 10.9}]}, "ground_state": {"method": "r²SCAN+rVV10", "program": "dft", "energy_above_hull_meV_per_atom": 42}, "notes_on_the_results": {"notes": ["By their coarse meshes of k-points, the list's energies can be several meV off.", "Spins are opposed in all of the Cm–Cm pairs at 4.29 Å and in none at 5.70 Å. The spins form alternating (110) layers, 4.2 Å apart.", "This is the lowest state found from nine collinear starts. The list's distances and energies, per Cm, are from rougher runs with fewer k-points, on the structure relaxed from parallel spins. With the two compared states relaxed and with the full k-points, this state lies 4.4 meV per Cm below parallel spins. The list leaves out further states, from +11.4 up.", "By our own fit to the orders' energies, the couplings compete. So a non-collinear order, which this search leaves out, may be lower.", "r²SCAN+rVV10 can choose the wrong magnetic order in a metal."]}}